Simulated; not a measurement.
{"series": "The cleavage of diamond-cubic Si, with H between sites, 1 in 2 cells", "what_changes": "the plane", "about": "These values are gathered from the members' own records, and the series may have further members that aren't given here. A pair of members is compared in the methods that have both. The methods disagree on it if two put it in opposite orders, each by more than any stated margin, and it's otherwise too close to tell if one is within that margin. Signs are counted likewise. A percentage is null where the mean size is within the margin. Agreement between methods doesn't show that they're right.", "quantities": [{"quantity": "the change in the relaxed work of separation, in eV for each guest", "methods_and_checks": ["The work of separation is the energy to part the crystal at a cut, per unit area, and so is the sum of the two new faces' energies. The rigid one moves the two sides apart with no atom relaxed, and the traction is its slope with the opening. The relaxed work's change for each guest is the guest's energy on the new face less that in the crystal, which is the segregation energy in Rice and Wang's theory of embrittlement. A negative one weakens the crystal. The number of guests is fixed, as in a fast fracture, and every cell is neutral. r²SCAN relaxed a member in VASP 6.6.1 (a patched build), and any other functional is a single point on its structures, strained to its own lattice but for HSE06 and r²SCAN+rVV10. Values of this sort haven't been checked against measurements."], "members": [{"member": "(1 1 1)", "note": "From either of two starts, a single point for PBEsol's value kept under half the moments of the state that it repeats, so it may be another magnetic state's. The clean slab's relaxation reaches its held middle, whose bonds changed by up to 4.3% and whose forces reach 0.6 eV/Å. So a thicker slab may give a lower work. ", "r2SCAN": -2.66, "PBEsol": -2.18, "r2SCAN+rVV10": -2.67, "HSE06": -2.83}, {"member": "(1 1 0)", "note": "From either of two starts, a single point for PBEsol's value kept under half the moments of the state that it repeats, so it may be another magnetic state's. Even in the plane's own cell, the clean faces are a reconstruction that the search found, and which may need heat to form. Relaxed as they were cut, their work without spin is 0.48 J/m², or 14%, higher.", "r2SCAN": -2.43, "PBEsol": -2.04, "r2SCAN+rVV10": -2.42, "HSE06": -2.57}], "agreement": {"margin": 0.03, "all methods": {"on_each_member's_sign": {"agree": 2, "disagree": 0}, "on_each_pair's_order": {"agree": 1, "disagree": 0}}, "PBEsol against r2SCAN": {"on_each_member's_sign": {"agree": 2, "disagree": 0}, "on_each_pair's_order": {"agree": 1, "disagree": 0}, "mean_difference": 0.435, "mean_absolute_difference_as_percent_of_the_mean_size": 17.1, "mean_absolute_difference_in_changes_between_members_as_percent_of_their_mean_size": 39.1}, "r2SCAN+rVV10 against r2SCAN": {"on_each_member's_sign": {"agree": 2, "disagree": 0}, "on_each_pair's_order": {"agree": 1, "disagree": 0}, "mean_difference": 0.0, "mean_absolute_difference_as_percent_of_the_mean_size": 0.4, "mean_absolute_difference_in_changes_between_members_as_percent_of_their_mean_size": 8.7}, "HSE06 against r2SCAN": {"on_each_member's_sign": {"agree": 2, "disagree": 0}, "on_each_pair's_order": {"agree": 1, "disagree": 0}, "mean_difference": -0.155, "mean_absolute_difference_as_percent_of_the_mean_size": 6.1, "mean_absolute_difference_in_changes_between_members_as_percent_of_their_mean_size": 13.0}}}, {"quantity": "the change in the peak of the rigid traction, in per cent", "methods_and_checks": ["The work of separation is the energy to part the crystal at a cut, per unit area, and so is the sum of the two new faces' energies. The rigid one moves the two sides apart with no atom relaxed, and the traction is its slope with the opening. The relaxed work's change for each guest is the guest's energy on the new face less that in the crystal, which is the segregation energy in Rice and Wang's theory of embrittlement. A negative one weakens the crystal. The number of guests is fixed, as in a fast fracture, and every cell is neutral. r²SCAN relaxed a member in VASP 6.6.1 (a patched build), and any other functional is a single point on its structures, strained to its own lattice but for HSE06 and r²SCAN+rVV10. Values of this sort haven't been checked against measurements."], "members": [{"member": "(1 1 1)", "note": "From either of two starts, a single point for PBEsol's value kept under half the moments of the state that it repeats, so it may be another magnetic state's. The clean slab's relaxation reaches its held middle, whose bonds changed by up to 4.3% and whose forces reach 0.6 eV/Å. So a thicker slab may give a lower work. ", "r2SCAN": -41.9, "PBEsol": -36.5, "r2SCAN+rVV10": -40.3}, {"member": "(1 1 0)", "note": "From either of two starts, a single point for PBEsol's value kept under half the moments of the state that it repeats, so it may be another magnetic state's. Even in the plane's own cell, the clean faces are a reconstruction that the search found, and which may need heat to form. Relaxed as they were cut, their work without spin is 0.48 J/m², or 14%, higher.", "r2SCAN": -21.8, "PBEsol": -19.0, "r2SCAN+rVV10": -21.1}], "agreement": {"margin": 1.0, "all methods": {"on_each_member's_sign": {"agree": 2, "disagree": 0}, "on_each_pair's_order": {"agree": 1, "disagree": 0}}, "PBEsol against r2SCAN": {"on_each_member's_sign": {"agree": 2, "disagree": 0}, "on_each_pair's_order": {"agree": 1, "disagree": 0}, "mean_difference": 4.1, "mean_absolute_difference_as_percent_of_the_mean_size": 12.9, "mean_absolute_difference_in_changes_between_members_as_percent_of_their_mean_size": 12.9}, "r2SCAN+rVV10 against r2SCAN": {"on_each_member's_sign": {"agree": 2, "disagree": 0}, "on_each_pair's_order": {"agree": 1, "disagree": 0}, "mean_difference": 1.15, "mean_absolute_difference_as_percent_of_the_mean_size": 3.6, "mean_absolute_difference_in_changes_between_members_as_percent_of_their_mean_size": 4.5}}}]}